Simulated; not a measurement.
{"property": "segregation of a dopant, solute or vacancy to a planar fault", "host": "Mo", "host_structure": "bcc", "fault": "top of the slip by 1/2[1 -1 1] on (1 1 0)", "guest": "Zn on a site of Mo", "series": ["Guests on sites of Mo at the top of the slip by 1/2[1 -1 1] on (1 1 0) in bcc Mo"], "definition": "A segregation energy is that of the cell with the guest at a site, less that with it at the reference, 10.1 Å from the fault's middle. A negative one means that the fault binds the guest. The crystal has slipped by 0.50 of the vector, where its energy is highest, so a negative one lowers the barrier to slip.", "method": "r²SCAN, with plane waves and PAW, in a fixed periodic cell of 120 sites, in which the faults lie 22 Å apart and the guest 8.9 Å from its images. The learned potential PET-MAD, which knows no charge, relaxed 15 starts, with the guest or its neighbours pushed off each site. r²SCAN relaxed every atom, from each ideal site, keeping each start's symmetry, with each atomic plane's centre held sideways. The plane waves faded out smoothly about a cutoff of 450 eV, with Gaussian smearing of 0.2 eV, and energies are taken to zero width. It was relaxed on 4×3×1 k-points, and its energy is on 7×6×2 (generalised). The DFT code's search for lower electronic states ran on each final structure, on the coarser mesh, and included magnetic ones. PBEsol and RPBE repeated the main sites as single points on r²SCAN's structures, at 300 and 300 eV. The structures were scaled by 0.993 for PBEsol and 1.008 for RPBE, which brings the pure host to that functional's own volume. There is no spin–orbit coupling, and no vibration or temperature. Neighbours are listed out to 3.33 Å, or to 1.22 times the nearest one's distance if that is more.", "known_errors": "These segregation energies haven't been checked against measurements. Wider or longer cells, or denser k-meshes, moved the energies of ten substitutional solutes in nonmagnetic elemental metals by 0.005 eV (5%) on average, and at most by 0.02. Larger cells weren't tried in compounds. A search with three times the starts and no symmetry changed one of 13 cases drawn at random, none of them an interstitial, by over 0.01 eV. That was Ni in TiN, by 0.06, which can leave its site in several directions. A metal's expansion is an estimate, corrected by the finer mesh's stress and a guessed stiffness, and can differ by 0.05 Å from its relaxed structure's.", "segregation_energy_on_the_site_nearest_the_fault's_middle_eV": {"r2SCAN": -0.602, "PBEsol": -0.548, "RPBE": -0.527}, "agreement": "The methods agree on the sign. They span 0.075, or 13% of their mean size.", "sites": [{"height_ang": -1.21, "segregation_energy_eV": {"r2SCAN": -0.602, "PBEsol": -0.548, "RPBE": -0.527}, "r2SCAN": {"without_the_guest": {"neighbours_ang": "2 Mo at 2.723, 4 Mo at 2.729, 2 Mo at 2.787, 2 Mo at 3.145, 2 Mo at 3.151", "bader_charge_e": -0.01}, "neighbours_ang": "2 Mo at 2.708, 2 Mo at 2.738, 1 Mo at 2.751, 1 Mo at 2.756, 2 Mo at 2.773, 2 Mo at 3.061, 2 Mo at 3.099", "move_off_the_site_ang": 0.05, "bader_charge_e": -0.22, "segregation_on_the_coarser_mesh_eV": -0.621}}, {"height_ang": -3.44, "segregation_energy_eV": {"r2SCAN": 0.022, "PBEsol": 0.057, "RPBE": 0.048}, "r2SCAN": {"without_the_guest": {"neighbours_ang": "4 Mo at 2.723, 4 Mo at 2.729, 4 Mo at 3.146, 2 Mo at 3.151", "bader_charge_e": 0.0}, "neighbours_ang": "4 Mo at 2.754, 4 Mo at 2.765, 2 Mo at 3.065, 2 Mo at 3.102, 2 Mo at 3.120", "move_off_the_site_ang": 0.0, "bader_charge_e": -0.16, "segregation_on_the_coarser_mesh_eV": -0.001}}, {"height_ang": -5.66, "segregation_energy_eV": {"r2SCAN": 0.04}, "r2SCAN": {"without_the_guest": {"neighbours_ang": "2 Mo at 2.723, 6 Mo at 2.729, 2 Mo at 3.146, 4 Mo at 3.152", "bader_charge_e": 0.0}, "neighbours_ang": "5 Mo at 2.758, 3 Mo at 2.761, 4 Mo at 3.098, 2 Mo at 3.117", "move_off_the_site_ang": 0.01, "bader_charge_e": -0.14, "segregation_on_the_coarser_mesh_eV": 0.032}}, {"height_ang": -7.89, "segregation_energy_eV": {"r2SCAN": 0.001}, "r2SCAN": {"without_the_guest": {"neighbours_ang": "8 Mo at 2.729, 6 Mo at 3.151", "bader_charge_e": 0.0}, "neighbours_ang": "6 Mo at 2.759, 2 Mo at 2.762, 3 Mo at 3.102, 1 Mo at 3.105, 2 Mo at 3.115", "move_off_the_site_ang": 0.0, "bader_charge_e": -0.14, "segregation_on_the_coarser_mesh_eV": -0.01}}, {"height_ang": -10.11, "role": "the reference", "stands_at_eV": 0.0, "r2SCAN": {"without_the_guest": {"neighbours_ang": "8 Mo at 2.729, 6 Mo at 3.151", "bader_charge_e": 0.0}, "neighbours_ang": "6 Mo at 2.759, 2 Mo at 2.763, 3 Mo at 3.102, 1 Mo at 3.105, 2 Mo at 3.116", "move_off_the_site_ang": 0.0, "bader_charge_e": -0.14}}], "change_in_the_fault's_energy_for_each_percent_of_those_sites_mJ_per_m2": {"about": "It's an estimate for dilute guests spread at random, with no segregation. One part sums the energies on the 6 atomic planes of Mo nearest the fault, and is uncertain by about 0.7, from the reference alone. The other is from the fault's own stress, as each per cent changes the lattice by −0.036%, taken as alike along all axes.", "r2SCAN": -25.4, "its_parts": {"from_the_sites": -24.6, "from_the_lattice": -0.8}}, "relaxation_volume_at_the_reference_from_the_cell's_pressure_r2SCAN_ang3": -1.7, "clean_fault_r2SCAN": {"energy_mJ_per_m2": 1555, "expansion_along_the_normal_ang": 0.18, "volume_for_each_site_ang3": 15.77}, "perfect_crystal_r2SCAN": {"space_group": "Im-3m (229)", "unstrained_cell_to_which_the_indices_refer": {"a_ang": 3.151, "b_ang": 3.151, "c_ang": 3.151, "alpha": 90.0, "beta": 90.0, "gamma": 90.0}, "bulk_modulus_at_fixed_shape_and_sites_GPa": 272}, "structures_r2SCAN": {"about": "The atoms are those nearest the guest, in Å from it, with z along the fault's normal.", "cell_ang": [[7.277, -5.145, 0.0], [1.819, 10.291, 0.0], [0.455, -1.286, 22.457]], "at_a_height_of_-1.21_ang": ["Zn 0.000 0.000 0.000", "Mo 0.917 1.305 -2.188", "Mo -0.923 -1.307 -2.188", "Mo 2.735 -0.008 0.086", "Mo -2.738 0.003 0.089", "Mo 1.351 -0.026 2.397", "Mo -1.358 0.030 2.398", "Mo -0.934 2.610 0.051", "Mo 0.928 -2.614 0.050", "Mo 1.786 -1.262 -2.140", "Mo -1.789 1.261 -2.140", "Mo 1.779 2.535 0.045", "Mo -1.785 -2.534 0.046", "Mo 0.471 2.610 2.497", "Mo -0.476 -2.609 2.496", "Mo 2.268 -2.547 2.463", "Mo -2.273 2.548 2.466", "Mo -0.002 0.000 -4.400", "Mo 3.642 1.283 -2.165", "Mo -0.011 3.865 -2.166", "Mo 0.006 -3.866 -2.165", "Mo -3.648 -1.282 -2.166", "Mo 3.638 -2.571 0.026", "Mo 3.183 2.567 2.468", "Mo -3.184 -2.574 2.471", "Mo 4.091 0.011 2.490", "Mo -0.455 1.277 4.675", "Mo 0.450 -1.279 4.676"], "at_the_reference": ["Zn 0.000 0.000 0.000", "Mo 0.919 1.301 -2.250", "Mo -0.926 2.599 0.005", "Mo 2.759 -0.005 0.002", "Mo 0.920 1.300 2.253", "Mo 0.922 -2.601 0.003", "Mo -0.924 -1.305 -2.250", "Mo -2.762 0.001 0.003", "Mo -0.923 -1.303 2.255", "Mo -1.791 1.266 -2.191", "Mo 1.790 -1.269 -2.192", "Mo 1.788 -1.269 2.198", "Mo -1.791 1.266 2.197", "Mo 1.798 2.543 0.004", "Mo -1.799 -2.547 0.003", "Mo -0.001 -0.002 -4.454", "Mo 3.637 -2.574 0.004", "Mo -0.006 3.864 -2.222", "Mo 3.644 1.283 -2.223", "Mo -3.646 -1.285 -2.223", "Mo 3.645 1.282 2.229", "Mo 0.004 -3.866 -2.223", "Mo -0.006 3.864 2.228", "Mo -0.002 -0.001 4.463", "Mo 0.004 -3.867 2.227", "Mo -3.647 -1.285 2.229"]}, "run_times": ["r²SCAN relaxation of the perfect crystal, in the DFT code (1 atoms): 13 s on 8 vCPUs (AMD EPYC).", "r²SCAN single points of the perfect crystal, in the DFT code (10 atoms): 82 s on 8 vCPUs (AMD EPYC).", "r²SCAN relaxations and single points along a slip, in the DFT code (10 atoms): 1,217 s on 16 vCPUs (AMD EPYC).", "a search of a guest's sites and forms on the learned potential PET-MAD (120 atoms): 25 s on 16 vCPUs (Intel Xeon).", "r²SCAN runs of the wide cell without a guest, in the DFT code, 2 runs (120 atoms): 357 to 1,211 s each on 16 vCPUs (AMD EPYC, Intel Xeon).", "r²SCAN relaxation and single point of a guest at one site, in the DFT code, 5 runs (120 atoms): 1,996 to 2,461 s each on 16 vCPUs (AMD EPYC).", "PBEsol search for the perfect crystal's volume, in the DFT code (1 atoms): 5 s on 8 vCPUs (AMD EPYC).", "PBEsol single points on r²SCAN's structures, in the DFT code, 3 runs (120 atoms): 477 to 743 s each on 16 vCPUs (AMD EPYC, Intel Xeon).", "RPBE search for the perfect crystal's volume, in the DFT code (1 atoms): 6 s on 8 vCPUs (AMD EPYC).", "RPBE single points on r²SCAN's structures, in the DFT code, 3 runs (120 atoms): 578 to 713 s each on 16 vCPUs (AMD EPYC, Intel Xeon)."]}